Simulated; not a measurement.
{"material": "R-3m MoB₂(10-14) on R-3m KLaO₂(10-14)", "family": "metals on semiconductors and insulators", "design": {"substrate": "KLaO2", "film": "MoB2", "fit": 1}, "method": "One abrupt interface between two stoichiometric slabs in vacuum, at 0 K, with the film strained to the substrate. Indices are on the axes of each space group's standard setting. Each crystal was relaxed beforehand in r²SCAN+rVV10 in VASP. The learned potential PET-MAD ranked its faces and endings, and with D3 chose the arrangement, and but for magnetic metals and some other magnets set the film's thinning and inner displacements and each slab's far face, which DFT holds as they are. r²SCAN+rVV10 in our DFT code (PAW, 480 eV, dipole correction) relaxed up to 6 Å on each side of the interface, and the same atoms of each slab alone, for up to three pairs of endings. The values are those of the pair with the highest work of separation less the cost of its two cuts, which is the potential's less what the bare slabs gain in DFT. Band edges are those of the unstrained bulk crystals in HSE06, plus any spin–orbit shift from r²SCAN in VASP, lined up by the atoms' potentials in each slab's middle, and followed to the interface along any field there.", "check_against_measurements": {"summary": "The barriers were compared with published measurements on 249 pairs, whatever face was measured and with a pair's two barriers related by its measured gap, and were 0.45 eV off for electrons and 0.53 for holes (root mean square), with the largest misses on wide gaps. Their differences between two substrates under one metal beat predicting none, though for electrons only narrowly without the gaps of over 5 eV, but those between two metals on one substrate didn't: they were 0.44 eV off against 0.38, though 70% of those measured at 0.2 eV or more had the right sign. The works were compared with those of 62 pairs, mostly from liquid drops on ceramics or glass and then raised by 28% (the median by which the solid metals' calculated surface energies exceed their liquids' measured surface tensions), and were 0.76 J/m² too high on average, most of all on nitrides, SiC and diamond, and their differences were worse than predicting none (1.04 against 0.54 J/m²). The dipole is unchecked. Where two metals' barriers were calculated to differ by 0.65 eV or more, the measured difference was typically a third of that, so a ranking of metals is the calculation's, and may not hold in real contacts. The 25 electron barriers that were calculated at 0.6 eV or less, with 1.5 eV or more for holes, were 0.5 eV too low on average. About a fifth of the library was added after this comparison: most of its magnets, ordered alloys and semimetals, every crystal of over 24 atoms, and those with Pr, Nd or a noble gas. Eleven electron barriers with those metals, seven of them Cr's, were then 0.77 eV off, or 0.43 without Cr on BN, which was 2.2 eV too low. Three more were stopped unfinished.", "properties": {"electron barrier": {"bar": "missed, with an error in a change of substrate of 0.63 eV, against a bar of 0.40 and 1.31 for predicting no change", "least_change_taken_as_resolved": "0.65 eV"}, "hole barrier": {"bar": "missed, with an error in a change of substrate of 0.80 eV, against a bar of 0.40 and 1.71 for predicting no change", "least_change_taken_as_resolved": "0.8 eV"}}, "failed": {"a barrier's change between two metals on one substrate": "an error of 0.44 eV, against a bar of 0.40 and 0.38 for predicting no change", "work of separation": "an error in a change of 1.04 J/m², against a bar of 0.45 and 0.54 for predicting no change"}}, "known_limit": "Against measurements of liquid metals on crystals with a gap, this method's works of separation did worse than predicting no change. They are those of ideal, clean faces, and can be many times the measured ones, above all on diamond, SiC and nitrides. Our DFT code often warns that a k-mesh, which is shifted off Γ, lacks the crystal's symmetry. For 107 bulk crystals with that warning, the HSE06 gaps were within 0.1 eV of VASP's. Its effect on the slabs is untested.", "warnings": ["Nothing tests how far the two crystals would react in time, or whether this interface could be grown. Other faces, endings or oxygen contents can give very different values."], "caution": "Some of these results are doubtful; see the notes after them.", "substrate": {"formula": "KLaO2", "space_group": "R-3m", "lattice_lengths_A": [3.703, 3.703, 18.497], "face": "(10-14)", "cells_in_the_ending": 1, "outer_planes_before_relaxing": "KLaO, O at 0.4 Å, KLaO at 2.8 Å", "on_the_relaxed_bare_face": "each element's outermost atom lies at a depth of 0.0 Å for K, 0.1 Å for O and 0.1 Å for La", "hse06_gap_eV": 5.13, "r2scan_rvv10_gap_without_spin_orbit_coupling_eV": 4.18, "spin_orbit_coupling_included": true, "bare_ionisation_energy_eV": 4.73, "bare_electron_affinity_eV": -0.4}, "film": {"formula": "MoB2", "space_group": "R-3m", "lattice_lengths_A": [3.009, 3.009, 20.905], "face": "(10-14)", "cells_in_the_ending": 1, "outer_planes_before_relaxing": "MoB₂, MoB₂ at 1.0 Å, MoB₂ at 2.4 Å", "on_the_relaxed_bare_face": "each element's outermost atom lies at a depth of 0.0 Å for B and 0.1 Å for Mo", "note": "The lattice lengths are the unstrained crystal's, and the bare levels the strained film's.", "bare_work_function_eV": 4.92}, "fit": "5 cells of MoB₂(10-14) on 4 of KLaO₂(10-14), with [20-2-1] along [20-2-1], in 111.1 Å² and 262 atoms; the film is strained by −1.6% and −3.6% in the plane and +1.3% along its normal", "values": {"electron_barrier_eV": 1.93, "hole_barrier_eV": 3.2, "work_of_separation_J_per_m2": 1.2, "shortest_distance_across_A": 1.98, "interface_dipole_eV": 3.39}, "standard_errors": {}, "definitions": {"electron_barrier_eV": "The substrate's conduction edge less the Fermi level.", "hole_barrier_eV": "The Fermi level less the substrate's valence edge.", "work_of_separation_J_per_m2": "The energy to part the interface into two relaxed slabs, with the film still strained.", "shortest_distance_across_A": "The shortest distance between an atom of the substrate and one of the film.", "interface_dipole_eV": "How far joining raises the film's levels against the substrate's, from where a common vacuum level puts them."}, "search": ["the learned potential PET-MAD, with D3's dispersion, relaxed 32 placings, and has a work of separation of 1.18 J/m² for this one", "KLaO₂ ends, before relaxing and in one cell of its face, in KLaO, O at 0.4 Å, KLaO at 2.8 Å", "MoB₂ ends, before relaxing and in one cell of its face, in MoB₂, MoB₂ at 1.0 Å, MoB₂ at 2.4 Å"], "other_endings": [], "bonding": "shortest distance across 1.98 Å (Mo–O, the film's atom first); contacts within 1.17 times their covalent radii and 0.7 Å of both atoms' shortest: Mo–O 3.6 per nm² at 1.98–2.03 Å, B–La 4.5 per nm² at 2.76–2.99 Å, B–K 5.4 per nm² at 2.80–3.26 Å, Mo–K 0.9 per nm² at 3.41 Å, Mo–La 0.9 per nm² at 3.45 Å", "structure": {"cell_A": [[0.0, 7.503, 0.0], [-14.813, 0.0, 0.0], [0.0, 0.0, 43.2]], "symbols": "O K La O O K La O O K La O O K La O O K La O O K La O O K La O O K La O O K La O O K La O O K La O O K La O O K La O O K La O O K La O O K La O O K La O O K La O O K La O O K La O O K La O O K La O O K La O O K La O O K La O O K La O O K La O O K La O B Mo B B Mo B B Mo B B Mo B B Mo B B Mo B B Mo B B Mo B B Mo B B Mo B B Mo B B Mo B B Mo B B Mo B B Mo B B Mo B B Mo B B Mo B B Mo B B Mo B B Mo B B Mo B B Mo B B Mo B B Mo B B Mo B B Mo B B Mo B B Mo B B Mo B B Mo B B Mo B B Mo B B Mo B B Mo B B Mo B B Mo B B Mo B B Mo B B Mo B B Mo B B Mo B B Mo B B Mo B B Mo B B Mo B B Mo B B Mo B B Mo B B Mo B", "substrate_atoms": 112, "positions_from_the_learned_potential_A": [[-9.26, 6.31, 7.25], [-7.4, 4.12, 7.16], [-7.41, 0.26, 7.32], [-9.26, 1.93, 7.5], [-11.11, 0.55, 9.65], [-9.26, 5.88, 9.92], [-9.26, 2.17, 9.86], [-7.41, 3.74, 10.1], [-9.26, 2.35, 12.33], [-7.41, 0.19, 12.53], [-7.41, 3.94, 12.53], [-9.26, 5.54, 12.72], [-11.11, 4.18, 14.97], [-9.26, 2.02, 15.16], [-9.26, 5.77, 15.16], [-7.41, 7.37, 15.36], [-9.26, 6.01, 17.6], [-7.41, 3.85, 17.8], [-7.41, 0.1, 17.8], [-9.26, 1.69, 17.99], [-11.11, 0.35, 20.26], [-9.23, 5.68, 20.6], [-9.26, 1.95, 20.44], [-7.41, 3.53, 20.72], [-9.29, 2.09, 22.81], [-11.09, 7.45, 23.23], [-11.09, 3.38, 23.36], [-8.62, 5.29, 23.59], [-5.56, 6.31, 7.25], [-3.7, 4.12, 7.16], [-3.7, 0.26, 7.32], [-5.56, 1.93, 7.5], [-7.4, 0.55, 9.65], [-5.55, 5.88, 9.92], [-5.56, 2.17, 9.86], [-3.7, 3.74, 10.1], [-5.55, 2.35, 12.33], [-3.7, 0.19, 12.53], [-3.7, 3.94, 12.53], [-5.55, 5.54, 12.72], [-7.41, 4.18, 14.97], [-5.55, 2.02, 15.16], [-5.55, 5.77, 15.16], [-3.7, 7.37, 15.36], [-5.55, 6.01, 17.6], [-3.7, 3.85, 17.8], [-3.7, 0.1, 17.8], [-5.55, 1.69, 17.99], [-7.43, 0.33, 20.23], [-5.55, 5.67, 20.52], [-5.55, 1.94, 20.37], [-3.7, 3.56, 20.65], [-5.51, 2.02, 22.69], [-7.3, 7.47, 23.08], [-7.33, 3.48, 23.23], [-5.37, 5.19, 23.52], [-1.85, 6.31, 7.25], [-14.81, 4.12, 7.16], [-0.0, 0.26, 7.32], [-1.85, 1.93, 7.5], [-3.7, 0.55, 9.65], [-1.85, 5.88, 9.92], [-1.85, 2.17, 9.86], [-0.0, 3.74, 10.1], [-1.85, 2.35, 12.33], [-0.0, 0.19, 12.53], [-0.0, 3.94, 12.53], [-1.85, 5.54, 12.72], [-3.7, 4.18, 14.97], [-1.85, 2.02, 15.16], [-1.85, 5.77, 15.16], [-0.0, 7.37, 15.36], [-1.85, 6.01, 17.6], [-0.0, 3.85, 17.8], [-0.0, 0.1, 17.8], [-1.85, 1.69, 17.99], [-3.7, 0.3, 20.2], [-1.85, 5.66, 20.54], [-1.86, 1.94, 20.38], [-0.0, 3.52, 20.75], [-1.91, 2.02, 22.7], [-3.72, 7.42, 23.02], [-3.71, 3.49, 23.14], [-2.08, 5.19, 23.54], [-12.96, 6.31, 7.25], [-11.11, 4.12, 7.16], [-11.11, 0.26, 7.32], [-12.96, 1.93, 7.5], [-14.81, 0.55, 9.65], [-12.96, 5.88, 9.92], [-12.96, 2.17, 9.86], [-11.11, 3.74, 10.1], [-12.96, 2.35, 12.33], [-11.11, 0.19, 12.53], [-11.11, 3.94, 12.53], [-12.96, 5.54, 12.72], [-14.81, 4.18, 14.97], [-12.96, 2.02, 15.16], [-12.96, 5.77, 15.16], [-11.11, 7.37, 15.36], [-12.96, 6.01, 17.6], [-11.11, 3.85, 17.8], [-11.11, 0.1, 17.8], [-12.96, 1.69, 17.99], [-14.78, 0.34, 20.23], [-13.01, 5.68, 20.63], [-12.96, 1.95, 20.44], [-11.11, 3.59, 20.92], [-12.92, 2.1, 22.81], [-0.12, 7.49, 23.09], [-0.07, 3.45, 23.24], [-13.68, 5.31, 23.6], [-8.17, 0.28, 35.85], [-9.66, 6.12, 35.94], [-8.17, 4.43, 36.04], [-9.66, 3.97, 35.42], [-11.14, 2.35, 35.01], [-9.66, 0.66, 35.14], [-9.66, 6.81, 33.77], [-8.17, 5.09, 33.72], [-9.66, 3.36, 33.65], [-11.14, 3.02, 32.84], [-9.66, 1.25, 32.74], [-11.14, 7.02, 32.68], [-8.17, 5.71, 31.42], [-9.66, 3.96, 31.35], [-8.17, 2.2, 31.28], [-9.65, 1.87, 30.48], [-11.14, 0.12, 30.41], [-9.65, 5.89, 30.35], [-9.65, 4.57, 29.09], [-8.17, 2.84, 29.02], [-9.65, 1.07, 28.93], [-11.14, 0.73, 28.13], [-9.64, 6.51, 28.07], [-11.14, 4.78, 28.05], [-8.2, 3.47, 26.7], [-9.66, 1.75, 26.75], [-8.19, 0.09, 26.36], [-9.68, 7.16, 25.8], [-11.14, 5.45, 25.95], [-9.68, 3.72, 25.88], [-11.14, 0.28, 35.85], [-12.62, 6.12, 35.94], [-11.14, 4.43, 36.04], [-12.62, 3.97, 35.42], [-14.1, 2.35, 35.01], [-12.62, 0.66, 35.14], [-12.62, 6.81, 33.77], [-11.14, 5.09, 33.72], [-12.62, 3.36, 33.65], [-14.1, 3.02, 32.84], [-12.62, 1.25, 32.74], [-14.1, 7.02, 32.68], [-11.14, 5.71, 31.42], [-12.62, 3.96, 31.35], [-11.14, 2.2, 31.28], [-12.62, 1.87, 30.48], [-14.11, 0.12, 30.4], [-12.62, 5.89, 30.35], [-12.63, 4.57, 29.09], [-11.14, 2.83, 29.04], [-12.62, 1.07, 28.93], [-14.1, 0.72, 28.11], [-12.63, 6.51, 28.07], [-14.1, 4.78, 27.99], [-11.14, 3.44, 26.72], [-12.61, 1.75, 26.75], [-11.14, 0.12, 26.4], [-12.59, 7.17, 25.79], [-14.0, 5.46, 25.67], [-12.59, 3.72, 25.87], [-14.1, 0.28, 35.85], [-0.77, 6.12, 35.94], [-14.1, 4.43, 36.04], [-0.77, 3.97, 35.42], [-2.25, 2.35, 35.01], [-0.77, 0.66, 35.14], [-0.77, 6.81, 33.77], [-14.1, 5.09, 33.72], [-0.77, 3.36, 33.65], [-2.25, 3.02, 32.84], [-0.77, 1.25, 32.74], [-2.25, 7.02, 32.68], [-14.1, 5.71, 31.42], [-0.77, 3.96, 31.35], [-14.1, 2.2, 31.28], [-0.77, 1.87, 30.47], [-2.25, 0.12, 30.38], [-0.77, 5.88, 30.33], [-0.77, 4.57, 29.06], [-14.1, 2.84, 29.02], [-0.77, 1.06, 28.91], [-2.25, 0.72, 28.08], [-0.77, 6.5, 28.02], [-2.25, 4.78, 27.98], [-14.08, 3.48, 26.69], [-0.76, 1.75, 26.73], [-14.09, 0.09, 26.36], [-0.74, 7.12, 25.77], [-2.19, 5.42, 25.56], [-0.74, 3.75, 25.91], [-2.25, 0.28, 35.85], [-3.73, 6.12, 35.94], [-2.25, 4.43, 36.04], [-3.73, 3.97, 35.42], [-5.21, 2.35, 35.01], [-3.73, 0.66, 35.14], [-3.73, 6.81, 33.77], [-2.25, 5.09, 33.72], [-3.73, 3.36, 33.65], [-5.21, 3.02, 32.84], [-3.73, 1.25, 32.74], [-5.21, 7.02, 32.68], [-2.25, 5.71, 31.42], [-3.73, 3.96, 31.35], [-2.25, 2.2, 31.28], [-3.73, 1.87, 30.47], [-5.21, 0.12, 30.38], [-3.73, 5.88, 30.33], [-3.73, 4.57, 29.05], [-2.25, 2.83, 29.0], [-3.73, 1.06, 28.9], [-5.21, 0.72, 28.08], [-3.73, 6.49, 28.0], [-5.21, 4.78, 27.98], [-2.24, 3.48, 26.69], [-3.73, 1.74, 26.71], [-2.24, 0.07, 26.31], [-3.73, 7.09, 25.76], [-5.26, 5.42, 25.56], [-3.73, 3.75, 25.9], [-5.21, 0.28, 35.85], [-6.69, 6.12, 35.94], [-5.21, 4.43, 36.04], [-6.69, 3.97, 35.42], [-8.17, 2.35, 35.01], [-6.69, 0.66, 35.14], [-6.69, 6.81, 33.77], [-5.21, 5.09, 33.72], [-6.69, 3.36, 33.65], [-8.17, 3.02, 32.84], [-6.69, 1.25, 32.74], [-8.17, 7.02, 32.68], [-5.21, 5.71, 31.42], [-6.69, 3.96, 31.35], [-5.21, 2.2, 31.28], [-6.69, 1.87, 30.47], [-8.17, 0.12, 30.4], [-6.69, 5.88, 30.33], [-6.69, 4.57, 29.06], [-5.21, 2.83, 29.0], [-6.69, 1.06, 28.91], [-8.17, 0.72, 28.11], [-6.69, 6.5, 28.02], [-8.18, 4.78, 27.99], [-5.22, 3.48, 26.69], [-6.7, 1.75, 26.73], [-5.22, 0.07, 26.31], [-6.72, 7.11, 25.77], [-8.28, 5.45, 25.67], [-6.72, 3.74, 25.9]], "relaxed_positions_A": [[-9.26, 6.31, 7.25], [-7.4, 4.12, 7.16], [-7.41, 0.26, 7.32], [-9.26, 1.93, 7.5], [-11.11, 0.55, 9.65], [-9.26, 5.88, 9.92], [-9.26, 2.17, 9.86], [-7.41, 3.74, 10.1], [-9.26, 2.35, 12.33], [-7.41, 0.19, 12.53], [-7.41, 3.94, 12.53], [-9.26, 5.54, 12.72], [-11.11, 4.18, 14.97], [-9.26, 2.02, 15.16], [-9.26, 5.77, 15.16], [-7.41, 7.37, 15.36], [-9.26, 6.01, 17.6], [-7.41, 3.85, 17.8], [-7.41, 0.1, 17.8], [-9.26, 1.69, 17.99], [-11.11, 0.32, 20.25], [-9.2, 5.65, 20.6], [-9.26, 1.94, 20.43], [-7.41, 3.51, 20.77], [-9.31, 2.0, 22.79], [-11.11, 7.36, 23.16], [-11.1, 3.28, 23.36], [-8.52, 5.33, 23.65], [-5.56, 6.31, 7.25], [-3.7, 4.12, 7.16], [-3.7, 0.26, 7.32], [-5.56, 1.93, 7.5], [-7.4, 0.55, 9.65], [-5.55, 5.88, 9.92], [-5.56, 2.17, 9.86], [-3.7, 3.74, 10.1], [-5.55, 2.35, 12.33], [-3.7, 0.19, 12.53], [-3.7, 3.94, 12.53], [-5.55, 5.54, 12.72], [-7.41, 4.18, 14.97], [-5.55, 2.02, 15.16], [-5.55, 5.77, 15.16], [-3.7, 7.37, 15.36], [-5.55, 6.01, 17.6], [-3.7, 3.85, 17.8], [-3.7, 0.1, 17.8], [-5.55, 1.69, 17.99], [-7.42, 0.33, 20.23], [-5.56, 5.65, 20.54], [-5.55, 1.94, 20.39], [-3.7, 3.55, 20.69], [-5.51, 2.03, 22.72], [-7.27, 7.47, 23.06], [-7.37, 3.38, 23.27], [-5.35, 5.22, 23.62], [-1.85, 6.31, 7.25], [-14.81, 4.12, 7.16], [-0.0, 0.26, 7.32], [-1.85, 1.93, 7.5], [-3.7, 0.55, 9.65], [-1.85, 5.88, 9.92], [-1.85, 2.17, 9.86], [-0.0, 3.74, 10.1], [-1.85, 2.35, 12.33], [0.0, 0.19, 12.53], [0.0, 3.94, 12.53], [-1.85, 5.54, 12.72], [-3.7, 4.18, 14.97], [-1.85, 2.02, 15.16], [-1.85, 5.77, 15.16], [0.0, 7.37, 15.36], [-1.85, 6.01, 17.6], [0.0, 3.85, 17.8], [0.0, 0.1, 17.8], [-1.85, 1.69, 17.99], [-3.7, 0.3, 20.21], [-1.85, 5.65, 20.55], [-1.86, 1.95, 20.39], [0.01, 3.5, 20.78], [-1.9, 2.02, 22.72], [-3.71, 7.43, 23.02], [-3.71, 3.45, 23.19], [-2.1, 5.24, 23.63], [-12.96, 6.31, 7.25], [-11.11, 4.12, 7.16], [-11.11, 0.26, 7.32], [-12.96, 1.93, 7.5], [-14.81, 0.55, 9.65], [-12.96, 5.88, 9.92], [-12.96, 2.17, 9.86], [-11.11, 3.74, 10.1], [-12.96, 2.35, 12.33], [-11.11, 0.19, 12.53], [-11.11, 3.94, 12.53], [-12.96, 5.54, 12.72], [-14.81, 4.18, 14.97], [-12.96, 2.02, 15.16], [-12.96, 5.77, 15.16], [-11.11, 7.37, 15.36], [-12.96, 6.01, 17.6], [-11.11, 3.85, 17.8], [-11.11, 0.1, 17.8], [-12.96, 1.69, 17.99], [-14.8, 0.33, 20.23], [-13.02, 5.65, 20.61], [-12.96, 1.94, 20.44], [-11.11, 3.57, 20.94], [-12.91, 2.0, 22.79], [-0.15, 7.47, 23.07], [-0.03, 3.36, 23.29], [-13.76, 5.33, 23.66], [-8.17, 0.35, 35.94], [-9.65, 6.19, 36.03], [-8.17, 4.49, 36.14], [-9.65, 4.04, 35.51], [-11.14, 2.41, 35.1], [-9.66, 0.73, 35.23], [-9.66, 6.88, 33.86], [-8.17, 5.16, 33.81], [-9.66, 3.43, 33.74], [-11.14, 3.08, 32.93], [-9.65, 1.32, 32.83], [-11.14, 7.09, 32.78], [-8.17, 5.77, 31.51], [-9.65, 4.03, 31.44], [-8.17, 2.27, 31.37], [-9.65, 1.93, 30.57], [-11.14, 0.18, 30.48], [-9.65, 5.95, 30.43], [-9.65, 4.67, 29.17], [-8.17, 2.92, 29.1], [-9.65, 1.16, 29.0], [-11.14, 0.81, 28.19], [-9.65, 6.59, 28.14], [-11.14, 4.86, 28.13], [-8.2, 3.55, 26.78], [-9.66, 1.8, 26.82], [-8.18, 0.16, 26.35], [-9.68, 7.21, 25.83], [-11.14, 5.5, 26.01], [-9.7, 3.77, 25.93], [-11.14, 0.35, 35.94], [-12.62, 6.19, 36.03], [-11.14, 4.49, 36.14], [-12.62, 4.04, 35.51], [-14.1, 2.41, 35.1], [-12.62, 0.73, 35.23], [-12.62, 6.88, 33.86], [-11.14, 5.16, 33.81], [-12.62, 3.43, 33.74], [-14.1, 3.08, 32.93], [-12.62, 1.32, 32.83], [-14.1, 7.09, 32.78], [-11.14, 5.77, 31.51], [-12.62, 4.03, 31.44], [-11.14, 2.27, 31.37], [-12.62, 1.93, 30.57], [-14.11, 0.18, 30.46], [-12.62, 5.95, 30.43], [-12.63, 4.67, 29.17], [-11.14, 2.9, 29.14], [-12.62, 1.17, 28.99], [-14.1, 0.8, 28.17], [-12.62, 6.59, 28.14], [-14.09, 4.85, 28.09], [-11.14, 3.52, 26.84], [-12.61, 1.8, 26.82], [-11.14, 0.2, 26.39], [-12.59, 7.21, 25.83], [-13.97, 5.51, 25.67], [-12.58, 3.77, 25.92], [-14.1, 0.35, 35.94], [-0.77, 6.19, 36.03], [-14.1, 4.49, 36.14], [-0.77, 4.04, 35.51], [-2.25, 2.41, 35.1], [-0.77, 0.73, 35.23], [-0.77, 6.88, 33.86], [-14.1, 5.16, 33.81], [-0.77, 3.43, 33.74], [-2.25, 3.08, 32.93], [-0.77, 1.32, 32.83], [-2.25, 7.09, 32.78], [-14.1, 5.77, 31.51], [-0.77, 4.03, 31.44], [-14.1, 2.27, 31.37], [-0.77, 1.94, 30.55], [-2.25, 0.18, 30.45], [-0.77, 5.94, 30.42], [-0.77, 4.67, 29.14], [-14.1, 2.92, 29.1], [-0.77, 1.15, 28.98], [-2.25, 0.8, 28.14], [-0.77, 6.58, 28.08], [-2.24, 4.85, 28.08], [-14.07, 3.55, 26.77], [-0.75, 1.81, 26.8], [-14.09, 0.16, 26.35], [-0.74, 7.16, 25.81], [-2.2, 5.48, 25.59], [-0.74, 3.79, 25.94], [-2.25, 0.35, 35.94], [-3.73, 6.19, 36.03], [-2.25, 4.49, 36.14], [-3.73, 4.04, 35.51], [-5.21, 2.41, 35.1], [-3.73, 0.73, 35.23], [-3.73, 6.88, 33.86], [-2.25, 5.16, 33.81], [-3.73, 3.43, 33.74], [-5.21, 3.08, 32.93], [-3.73, 1.32, 32.83], [-5.21, 7.09, 32.78], [-2.25, 5.77, 31.51], [-3.73, 4.03, 31.44], [-2.25, 2.27, 31.37], [-3.73, 1.93, 30.55], [-5.21, 0.18, 30.45], [-3.73, 5.94, 30.42], [-3.73, 4.66, 29.13], [-2.25, 2.92, 29.09], [-3.73, 1.15, 28.97], [-5.21, 0.8, 28.14], [-3.73, 6.58, 28.07], [-5.21, 4.85, 28.08], [-2.24, 3.56, 26.76], [-3.73, 1.81, 26.79], [-2.24, 0.14, 26.33], [-3.73, 7.14, 25.81], [-5.26, 5.48, 25.59], [-3.73, 3.79, 25.93], [-5.21, 0.35, 35.94], [-6.69, 6.19, 36.03], [-5.21, 4.49, 36.14], [-6.69, 4.04, 35.51], [-8.17, 2.41, 35.1], [-6.69, 0.73, 35.23], [-6.69, 6.88, 33.86], [-5.21, 5.16, 33.81], [-6.69, 3.43, 33.74], [-8.17, 3.08, 32.93], [-6.69, 1.32, 32.83], [-8.17, 7.09, 32.78], [-5.21, 5.77, 31.51], [-6.69, 4.03, 31.44], [-5.21, 2.27, 31.37], [-6.69, 1.94, 30.55], [-8.17, 0.18, 30.46], [-6.69, 5.94, 30.42], [-6.69, 4.66, 29.14], [-5.21, 2.92, 29.09], [-6.69, 1.15, 28.98], [-8.17, 0.8, 28.17], [-6.69, 6.58, 28.08], [-8.18, 4.85, 28.09], [-5.22, 3.56, 26.76], [-6.7, 1.81, 26.8], [-5.22, 0.14, 26.33], [-6.71, 7.16, 25.81], [-8.3, 5.5, 25.66], [-6.72, 3.79, 25.94]], "largest_force_eV_per_A": 0.047}, "notes_on_the_results": {"warnings": ["The crystals have begun to react or mix, and the values include that. These atoms have lost at least half of their shortest bonds to their own crystal, and are bonded to the other: 2 O of KLaO₂ (from La to Mo)."]}, "run_times": ["structure search with the learned potential PET-MAD and D3 (262 atoms): 444 s on 16 vCPUs (Intel Xeon).", "r²SCAN+rVV10 potentials and edges of a bulk crystal in our DFT code (4 atoms): 4 s on 16 vCPUs (AMD EPYC).", "HSE06 band edges of a bulk crystal in our DFT code (4 atoms): 6 s on 16 vCPUs (AMD EPYC).", "r²SCAN+rVV10 relaxation of a slab in our DFT code, 3 runs (112 to 262 atoms): 122 to 1,174 s each on 16 vCPUs (AMD EPYC, Intel Xeon).", "r²SCAN+rVV10 single point of a slab in our DFT code, 3 runs (112 to 262 atoms): 91 to 482 s each on 16 vCPUs (AMD EPYC, Intel Xeon)."]}